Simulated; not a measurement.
{"formula": "RuOF3", "space_group": "P2_12_12_1", "property": "orbital make-up of the electronic states", "method": {"name": "r²SCAN, with Löwdin's projections of the states", "program": "our DFT code", "known_error": "In our tests on 61 crystals, our DFT code and VASP agreed within 0.05 eV on a centre and 1 point on a share nine times in ten, but another choice of orbitals often changes a share by 10 to 60% of itself, and typically moves a centre by 0.1 eV, or by 0.3 for an early metal's d and 0.7 for a metal's p."}, "notes": ["Our DFT code projects the states on free atoms' orbitals, made orthogonal by Löwdin's method, and our own script averages over energy, so counts and shares are approximate.", "A shell's centre is the mean energy of the middle 80% of its filled states, over all its element's atoms, and its marks are the means around their 10% and 90% points. Its count includes its share of the bonds, so a formally empty shell has one too.", "What a shell has below the lowest energy that is counted, as in the 2s bands of N, O and F, is left out, so its count can be short.", "Energies are from the valence-band top, and states are counted down to −12 eV. A shell may have gaps between its marks, so its centre is a mean and needn't be a level. Weight in a distant band can pull a mark far out, and the centre too.", "The shares of the highest filled and the lowest empty state are means over any states that are degenerate with them. Those within 0.3 eV can differ, since a flatter band nearby can outweigh that state.", "The rest of the states lies in shells that aren't named, such as most elements' outer s, or in no orbital, as between the atoms. Most metals' empty p shells aren't projected on, so their neighbours' counts and shares take in part of that weight.", "The remaining notes are on the crystal's structure and ground state.", "r²SCAN can choose the wrong magnetic order, or give one to a crystal that really has none."], "caution": "The crystal's structure or ground state is in some doubt; see the notes after the results.", "structure": {"cell": {"a": 4.95, "b": 5.409, "c": 8.999}, "sites": [["Ru", "4a", 0.1444, 0.1319, 0.1419], ["O", "4a", 0.0161, 0.4042, 0.2432], ["F", "4a", 0.0351, 0.8699, 0.7439], ["F", "4a", 0.18, 0.6361, 0.4956], ["F", "4a", 0.2221, 0.1111, 0.5179]], "relaxed_in": "r²SCAN", "starting_structure": "a guess, made by putting other elements into another crystal's structure, and relaxing or resizing it with learned potentials"}, "values": {"filled_shells": {"Ru 4d": {"electrons_per_atom": 5.4, "centre_eV": -4.7, "lower_mark_eV": -7.7, "upper_mark_eV": -0.8}, "O 2p": {"electrons_per_atom": 4.6, "centre_eV": -4.39, "lower_mark_eV": -7.8, "upper_mark_eV": -1.4}, "F 2p": {"electrons_per_atom": 5.5, "centre_eV": -4.04, "lower_mark_eV": -6.6, "upper_mark_eV": -2.1}}, "shares_within_0.3_eV_of_the_valence_band_top_percent": {"Ru 4d": 42, "O 2p": 40, "F 2p": 15, "the rest": 2}, "shares_within_0.3_eV_of_the_conduction_band_bottom_percent": {"Ru 4d": 59, "O 2p": 23, "F 2p": 16, "the rest": 2}, "shares_of_the_highest_filled_state_percent": {"O 2p": 42, "Ru 4d": 41, "F 2p": 15, "the rest": 2}, "shares_of_the_lowest_empty_state_percent": {"Ru 4d": 61, "O 2p": 20, "F 2p": 16, "the rest": 3}}, "ground_state": {"method": "r²SCAN", "program": "our DFT code", "energy_above_hull_meV_per_atom": 0, "magnetic_order": "antiferromagnetic"}, "notes_on_the_results": {"notes": ["The remaining notes are on the crystal's structure and ground state.", "Without a U, the gap in r²SCAN of a compound with moments on an open d shell can be several times too narrow.", "The ground state leaves out spin–orbit coupling, which is strong on Ru, and can change or remove the moments, and with them the order and any gap."]}, "run_times": {"this_property": ["Our DFT code, r²SCAN single point with density of states (20 atoms, 144 k-points, 770-point k-mesh for the density of states, spin-polarised): 2.9 min on 16 vCPUs (AMD EPYC)."]}}